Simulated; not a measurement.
{"series": "Pairs of an interstitial H with a defect on a site of La in hexagonal La2O3, at the charge -2", "what_changes": "the partner", "about": "These values are gathered from the members' own records, and the series may have further members that aren't given here. A pair of members is compared in the methods that have both. The methods disagree on it if two put it in opposite orders, each by more than any stated margin, and it's otherwise too close to tell if one is within that margin. Signs are counted likewise. A percentage is null where the mean size is within the margin. Agreement between methods doesn't show that they're right.", "quantities": [{"quantity": "the relaxation volume with the Fermi level tied to the valence band's edge, in Å³", "methods_and_checks": ["Plane-wave PAW DFT, from supercells' stresses, with each method on its own lattice. Against measurements, and as a share of their mean size, HSE06 missed the volumes of 12 dopants in Si, Ge, GaAs and diamond by 20% on average, the pressure shifts of 16 levels in Si, Ge, GaAs and InP by 19%, and the traceless dipoles of 6 defects in Si and diamond by 26%, with every clear sign right. Most of those levels' shifts are largely the band's own. No other host was checked, and so no oxide or nitride."], "members": [{"member": "Si on a site of La", "HSE06": 9.1, "DD-r²SCAN": 6.9, "r²SCAN": 6.5}, {"member": "Sr on a site of La", "note": "In the search this pair lay above its separated parts at every Fermi level, so it isn't bound, and would last only while they can't move.", "HSE06": 7.6, "DD-r²SCAN": 6.3, "r²SCAN": 5.9}, {"member": "a vacancy of La", "HSE06": 7.5, "DD-r²SCAN": 5.7}]}]}